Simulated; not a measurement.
{"material": "I4/mmm Rb₂HgO₂(001) on P2₁3 RuSi(100)", "family": "junctions of semiconductors and insulators", "design": {"substrate": "RuSi", "film": "Rb2HgO2", "fit": 1}, "method": "One abrupt interface between two stoichiometric slabs in vacuum, at 0 K, with the film strained to the substrate. Indices are on the axes of each space group's standard setting. Each crystal was relaxed beforehand in r²SCAN+rVV10 in VASP. The learned potential PET-MAD ranked its faces and endings, and with D3 chose the arrangement, and but for magnetic metals and some other magnets set the film's thinning and inner displacements and each slab's far face, which DFT holds as they are. r²SCAN+rVV10 in our DFT code (PAW, 480 eV, dipole correction) relaxed up to 6 Å on each side of the interface, and the same atoms of each slab alone, for up to three pairs of endings. The values are those of the pair with the highest work of separation less the cost of its two cuts, which is the potential's less what the bare slabs gain in DFT. Band edges are those of the unstrained bulk crystals in HSE06, plus any spin–orbit shift from r²SCAN in VASP, lined up by the atoms' potentials in each slab's middle, and followed to the interface along any field there.", "check_against_measurements": {"summary": "The valence offsets were compared with published measurements on 103 pairs, whatever face was measured, and the conduction offsets on 40, many of them derived from measured gaps. They were 0.91 and 0.93 eV off (root mean square). Half of the valence offsets were within 0.38 eV, but 19 missed by over 1 eV, and the worst by 3.9 eV. Sorted afterwards, those with a face that is said to be made neutral by a partly filled plane, or with a warning of a field, did no better than predicting no change, and those with a gap of over 6 eV were about 1.2 eV off. The work and the dipole are unchecked. About a fifth of the library was added after this comparison: most of its magnets, ordered alloys and semimetals, every crystal of over 24 atoms, and those with Pr, Nd or a noble gas.", "properties": {"valence offset": {"bar": "missed, with a mean error in a change of 0.92 eV, against a bar of 0.35 and 1.76 for predicting no change", "least_change_taken_as_resolved": "0.95 eV"}, "conduction offset": {"bar": "missed, with a mean error in a change of 0.70 eV, against a bar of 0.35 and 1.42 for predicting no change", "least_change_taken_as_resolved": "0.95 eV"}}}, "known_limit": "Our DFT code often warns that a k-mesh, which is shifted off Γ, lacks the crystal's symmetry. For 107 bulk crystals with that warning, the HSE06 gaps were within 0.1 eV of VASP's. Its effect on the slabs is untested.", "warnings": ["Nothing tests how far the two crystals would react in time, or whether this interface could be grown. Other faces, endings or oxygen contents can give very different values."], "caution": "Some of these results are doubtful; see the notes after them.", "substrate": {"formula": "RuSi", "space_group": "P2_13", "lattice_lengths_A": [4.701, 4.701, 4.701], "face": "(100)", "cells_in_the_ending": 1, "outer_planes_before_relaxing": "RuSi, RuSi at 1.1 Å, RuSi at 2.4 Å", "on_the_relaxed_bare_face": "each element's outermost atom lies at a depth of 0.0 Å for Ru and 0.0 Å for Si", "hse06_gap_eV": 0.7, "r2scan_rvv10_gap_without_spin_orbit_coupling_eV": 0.3, "spin_orbit_coupling_included": true, "bare_ionisation_energy_eV": 4.96, "bare_electron_affinity_eV": 4.26}, "film": {"formula": "Rb2HgO2", "space_group": "I4/mmm", "lattice_lengths_A": [4.087, 4.087, 14.263], "face": "(001)", "cells_in_the_ending": 1, "outer_planes_before_relaxing": "Rb, O at 0.4 Å, Hg at 2.4 Å", "on_the_relaxed_bare_face": "each element's outermost atom lies at a depth of 0.0 Å for Rb, 0.4 Å for O and 2.3 Å for Hg", "note": "The lattice lengths are the unstrained crystal's, and the bare levels the strained film's.", "hse06_gap_eV": 3.39, "r2scan_rvv10_gap_without_spin_orbit_coupling_eV": 2.46, "spin_orbit_coupling_included": true, "bare_ionisation_energy_eV": 3.9, "bare_electron_affinity_eV": 0.51}, "fit": "5 cells of Rb₂HgO₂(001) on 4 of RuSi(100), with [120] along [010], in 88.4 Å² and 235 atoms; the film is strained by +2.9% and +2.9% in the plane and −1.2% along its normal", "values": {"valence_offset_eV": -1.58, "conduction_offset_eV": 1.12, "work_of_separation_J_per_m2": 0.48, "shortest_distance_across_A": 1.97, "interface_dipole_eV": -2.63, "alignment": "straddling (type I), with the lower conduction edge in RuSi and the higher valence edge in RuSi"}, "standard_errors": {}, "definitions": {"valence_offset_eV": "The film's valence edge less the substrate's.", "conduction_offset_eV": "The film's conduction edge less the substrate's.", "work_of_separation_J_per_m2": "The energy to part the interface into two relaxed slabs, with the film still strained.", "shortest_distance_across_A": "The shortest distance between an atom of the substrate and one of the film.", "interface_dipole_eV": "How far joining raises the film's levels against the substrate's, from where a common vacuum level puts them."}, "search": ["the learned potential PET-MAD, with D3's dispersion, relaxed 32 placings, and has a work of separation of 0.53 J/m² for this one", "RuSi ends, before relaxing and in one cell of its face, in RuSi, RuSi at 1.1 Å, RuSi at 2.4 Å", "Rb₂HgO₂ ends, before relaxing and in one cell of its face, in Rb, O at 0.4 Å, Hg at 2.4 Å"], "other_endings": [], "bonding": "shortest distance across 1.97 Å (O–Ru, the film's atom first); contacts within 1.17 times their covalent radii and 0.7 Å of both atoms' shortest: O–Ru 1.1 per nm² at 1.97 Å, Rb–Ru 7.9 per nm² at 3.10–3.83 Å, Rb–Si 7.9 per nm² at 3.23–3.86 Å", "structure": {"cell_A": [[9.402, 0.0, 0.0], [0.0, 9.402, 0.0], [0.0, 0.0, 57.6]], "symbols": "Ru Si Si Ru Ru Si Si Ru Ru Si Si Ru Ru Si Si Ru Ru Si Si Ru Ru Si Si Ru Ru Si Si Ru Ru Si Si Ru Ru Si Si Ru Ru Si Si Ru Ru Si Si Ru Ru Si Si Ru Ru Si Si Ru Ru Si Si Ru Ru Si Si Ru Ru Si Si Ru Ru Si Si Ru Ru Si Si Ru Ru Si Si Ru Ru Si Si Ru Ru Si Si Ru Ru Si Si Ru Ru Si Si Ru Ru Si Si Ru Ru Si Si Ru Ru Si Si Ru Ru Si Si Ru Ru Si Si Ru Ru Si Si Ru Ru Si Si Ru Ru Si Si Ru Ru Si Si Ru Ru Si Si Ru Ru Si Si Ru Ru Si Si Ru Ru Si Si Ru Ru Si Si Ru Ru Si Si Ru Ru Si Si Ru Ru Si Si Ru Rb O Hg O Rb Rb O Hg O Rb Rb O Hg O Rb Rb O Hg O Rb Rb O Hg O Rb Rb O Hg O Rb Rb O Hg O Rb Rb O Hg O Rb Rb O Hg O Rb Rb O Hg O Rb Rb O Hg O Rb Rb O Hg O Rb Rb O Hg O Rb Rb O Hg O Rb Rb O Hg O Rb", "substrate_atoms": 160, "positions_from_the_learned_potential_A": [[0.49, 2.01, 7.06], [2.88, 2.8, 7.09], [0.42, 4.34, 7.79], [2.85, 0.48, 7.94], [1.84, 2.91, 9.27], [4.28, 1.94, 9.28], [1.95, 0.43, 10.15], [4.15, 4.15, 10.29], [0.55, 1.79, 11.51], [2.77, 2.77, 11.67], [0.41, 4.29, 12.48], [2.92, 0.56, 12.64], [1.79, 2.92, 13.86], [4.29, 1.94, 14.01], [1.94, 0.41, 14.84], [4.14, 4.14, 14.99], [0.56, 1.79, 16.21], [2.76, 2.76, 16.36], [0.41, 4.29, 17.19], [2.92, 0.56, 17.34], [1.79, 2.92, 18.56], [4.29, 1.94, 18.71], [1.94, 0.41, 19.54], [4.14, 4.14, 19.69], [0.56, 1.79, 20.91], [2.76, 2.76, 21.06], [0.41, 4.29, 21.89], [2.92, 0.56, 22.04], [1.79, 2.92, 23.26], [4.29, 1.94, 23.41], [1.93, 0.42, 24.22], [4.16, 4.14, 24.38], [0.55, 1.79, 25.6], [2.74, 2.8, 25.73], [0.43, 4.28, 26.61], [2.85, 0.57, 26.59], [1.86, 2.82, 27.94], [4.31, 1.97, 28.11], [1.78, 0.45, 28.72], [4.24, 4.33, 28.75], [0.49, 6.71, 7.06], [2.88, 7.5, 7.09], [0.42, 9.04, 7.79], [2.85, 5.18, 7.94], [1.84, 7.62, 9.27], [4.28, 6.64, 9.28], [1.95, 5.13, 10.15], [4.15, 8.85, 10.29], [0.55, 6.49, 11.51], [2.77, 7.47, 11.67], [0.41, 8.99, 12.48], [2.92, 5.27, 12.64], [1.79, 7.62, 13.86], [4.29, 6.64, 14.01], [1.94, 5.11, 14.84], [4.14, 8.84, 14.99], [0.56, 6.49, 16.21], [2.76, 7.46, 16.36], [0.41, 8.99, 17.19], [2.92, 5.27, 17.34], [1.79, 7.62, 18.56], [4.29, 6.64, 18.71], [1.94, 5.11, 19.54], [4.14, 8.84, 19.69], [0.56, 6.49, 20.91], [2.76, 7.46, 21.06], [0.41, 8.99, 21.89], [2.92, 5.27, 22.04], [1.79, 7.62, 23.26], [4.29, 6.64, 23.41], [1.93, 5.12, 24.23], [4.16, 8.84, 24.37], [0.53, 6.5, 25.6], [2.72, 7.52, 25.72], [0.4, 8.97, 26.6], [2.86, 5.31, 26.6], [1.77, 7.57, 27.93], [4.3, 6.68, 28.11], [1.87, 5.15, 28.76], [4.17, 9.02, 28.79], [5.19, 2.01, 7.06], [7.59, 2.8, 7.09], [5.12, 4.34, 7.79], [7.55, 0.48, 7.94], [6.54, 2.91, 9.27], [8.98, 1.94, 9.28], [6.65, 0.43, 10.15], [8.85, 4.15, 10.29], [5.25, 1.79, 11.51], [7.47, 2.77, 11.67], [5.11, 4.29, 12.48], [7.62, 0.56, 12.64], [6.49, 2.92, 13.86], [8.99, 1.94, 14.01], [6.64, 0.41, 14.84], [8.84, 4.14, 14.99], [5.27, 1.79, 16.21], [7.46, 2.76, 16.36], [5.11, 4.29, 17.19], [7.62, 0.56, 17.34], [6.49, 2.92, 18.56], [8.99, 1.94, 18.71], [6.64, 0.41, 19.54], [8.84, 4.14, 19.69], [5.27, 1.79, 20.91], [7.46, 2.76, 21.06], [5.11, 4.29, 21.89], [7.62, 0.56, 22.04], [6.49, 2.92, 23.26], [8.99, 1.94, 23.41], [6.64, 0.42, 24.23], [8.85, 4.14, 24.39], [5.27, 1.78, 25.61], [7.48, 2.75, 25.75], [5.15, 4.28, 26.58], [7.64, 0.54, 26.71], [6.59, 2.84, 27.96], [9.0, 1.92, 28.23], [6.46, 0.5, 28.79], [8.96, 4.35, 28.81], [5.19, 6.71, 7.06], [7.59, 7.5, 7.09], [5.12, 9.04, 7.79], [7.55, 5.18, 7.94], [6.54, 7.62, 9.27], [8.98, 6.64, 9.28], [6.65, 5.13, 10.15], [8.85, 8.85, 10.29], [5.25, 6.49, 11.51], [7.47, 7.47, 11.67], [5.11, 8.99, 12.48], [7.62, 5.27, 12.64], [6.49, 7.62, 13.86], [8.99, 6.64, 14.01], [6.64, 5.11, 14.84], [8.84, 8.84, 14.99], [5.27, 6.49, 16.21], [7.46, 7.46, 16.36], [5.11, 8.99, 17.19], [7.62, 5.27, 17.34], [6.49, 7.62, 18.56], [8.99, 6.64, 18.71], [6.64, 5.11, 19.54], [8.84, 8.84, 19.69], [5.27, 6.49, 20.91], [7.46, 7.46, 21.06], [5.11, 8.99, 21.89], [7.62, 5.27, 22.04], [6.49, 7.62, 23.26], [8.99, 6.64, 23.41], [6.64, 5.12, 24.24], [8.84, 8.85, 24.38], [5.26, 6.51, 25.61], [7.45, 7.5, 25.76], [5.12, 8.98, 26.6], [7.57, 5.28, 26.64], [6.57, 7.56, 27.98], [8.93, 6.74, 28.19], [6.56, 5.16, 28.84], [8.83, 9.08, 29.27], [2.09, 0.58, 50.54], [3.03, 7.16, 50.13], [3.03, 7.16, 48.16], [1.15, 3.4, 46.19], [2.09, 0.58, 45.83], [3.03, 7.16, 43.47], [2.09, 0.59, 43.11], [2.09, 0.58, 41.13], [2.09, 0.58, 39.14], [3.03, 7.16, 38.79], [2.09, 0.58, 36.42], [3.03, 7.19, 36.16], [3.0, 7.18, 34.19], [1.1, 3.32, 32.22], [2.37, 0.71, 31.86], [3.97, 4.34, 50.54], [4.91, 1.52, 50.13], [4.91, 1.52, 48.16], [3.03, 7.17, 46.19], [3.97, 4.34, 45.83], [4.91, 1.52, 43.47], [3.97, 4.35, 43.11], [3.97, 4.35, 41.13], [3.97, 4.34, 39.14], [4.91, 1.52, 38.79], [3.97, 4.34, 36.42], [4.92, 1.5, 36.15], [5.0, 1.47, 34.18], [2.95, 7.16, 32.24], [3.89, 4.31, 31.89], [7.73, 2.46, 50.54], [8.67, 9.04, 50.13], [8.67, 9.04, 48.16], [6.79, 5.29, 46.19], [7.73, 2.46, 45.83], [8.67, 9.05, 43.47], [7.73, 2.47, 43.11], [7.73, 2.46, 41.13], [7.73, 2.46, 39.14], [8.67, 9.04, 38.79], [7.73, 2.46, 36.42], [8.67, 9.1, 35.2], [8.7, 9.09, 33.25], [6.79, 5.34, 32.2], [7.56, 2.67, 31.59], [0.21, 6.22, 50.54], [1.15, 3.4, 50.13], [1.15, 3.4, 48.16], [8.67, 9.05, 46.19], [0.21, 6.22, 45.83], [1.15, 3.4, 43.47], [0.21, 6.23, 43.11], [0.21, 6.23, 41.13], [0.21, 6.23, 39.14], [1.15, 3.4, 38.79], [0.21, 6.22, 36.42], [1.11, 3.41, 36.14], [1.08, 3.38, 34.17], [8.77, 8.95, 31.21], [0.31, 6.09, 31.72], [5.85, 8.1, 50.54], [6.79, 5.28, 50.13], [6.79, 5.28, 48.16], [4.91, 1.52, 46.19], [5.85, 8.1, 45.83], [6.79, 5.28, 43.47], [5.85, 8.11, 43.11], [5.85, 8.11, 41.13], [5.85, 8.11, 39.14], [6.79, 5.28, 38.79], [5.85, 8.1, 36.42], [6.82, 5.29, 36.13], [6.81, 5.31, 34.16], [5.08, 1.43, 32.23], [5.65, 7.84, 31.62]], "relaxed_positions_A": [[0.49, 2.01, 7.06], [2.88, 2.8, 7.09], [0.42, 4.34, 7.79], [2.85, 0.48, 7.94], [1.84, 2.91, 9.27], [4.28, 1.94, 9.28], [1.95, 0.43, 10.15], [4.15, 4.15, 10.29], [0.55, 1.79, 11.51], [2.77, 2.77, 11.67], [0.41, 4.29, 12.48], [2.92, 0.56, 12.64], [1.79, 2.92, 13.86], [4.29, 1.94, 14.01], [1.94, 0.41, 14.84], [4.14, 4.14, 14.99], [0.56, 1.79, 16.21], [2.76, 2.76, 16.36], [0.41, 4.29, 17.19], [2.92, 0.56, 17.34], [1.79, 2.92, 18.56], [4.29, 1.94, 18.71], [1.94, 0.41, 19.54], [4.14, 4.14, 19.69], [0.56, 1.79, 20.91], [2.76, 2.76, 21.06], [0.41, 4.29, 21.89], [2.92, 0.56, 22.04], [1.79, 2.92, 23.26], [4.29, 1.94, 23.41], [1.93, 0.41, 24.24], [4.15, 4.14, 24.38], [0.55, 1.79, 25.59], [2.74, 2.8, 25.75], [0.43, 4.3, 26.62], [2.86, 0.58, 26.6], [1.81, 2.8, 27.95], [4.26, 1.98, 28.13], [1.82, 0.43, 28.73], [4.25, 4.33, 28.82], [0.49, 6.71, 7.06], [2.88, 7.5, 7.09], [0.42, 9.04, 7.79], [2.85, 5.18, 7.94], [1.84, 7.62, 9.27], [4.28, 6.64, 9.28], [1.95, 5.13, 10.15], [4.15, 8.85, 10.29], [0.55, 6.49, 11.51], [2.77, 7.47, 11.67], [0.41, 8.99, 12.48], [2.92, 5.27, 12.64], [1.79, 7.62, 13.86], [4.29, 6.64, 14.01], [1.94, 5.11, 14.84], [4.14, 8.84, 14.99], [0.56, 6.49, 16.21], [2.76, 7.46, 16.36], [0.41, 8.99, 17.19], [2.92, 5.27, 17.34], [1.79, 7.62, 18.56], [4.29, 6.64, 18.71], [1.94, 5.11, 19.54], [4.14, 8.84, 19.69], [0.56, 6.49, 20.91], [2.76, 7.46, 21.06], [0.41, 8.99, 21.89], [2.92, 5.27, 22.04], [1.79, 7.62, 23.26], [4.29, 6.64, 23.41], [1.93, 5.12, 24.24], [4.15, 8.83, 24.37], [0.54, 6.49, 25.59], [2.73, 7.51, 25.75], [0.41, 8.98, 26.61], [2.87, 5.3, 26.62], [1.74, 7.55, 27.96], [4.26, 6.69, 28.15], [1.84, 5.12, 28.78], [4.19, 9.02, 28.84], [5.19, 2.01, 7.06], [7.59, 2.8, 7.09], [5.12, 4.34, 7.79], [7.55, 0.48, 7.94], [6.54, 2.91, 9.27], [8.98, 1.94, 9.28], [6.65, 0.43, 10.15], [8.85, 4.15, 10.29], [5.25, 1.79, 11.51], [7.47, 2.77, 11.67], [5.11, 4.29, 12.48], [7.62, 0.56, 12.64], [6.49, 2.92, 13.86], [8.99, 1.94, 14.01], [6.64, 0.41, 14.84], [8.84, 4.14, 14.99], [5.27, 1.79, 16.21], [7.46, 2.76, 16.36], [5.11, 4.29, 17.19], [7.62, 0.56, 17.34], [6.49, 2.92, 18.56], [8.99, 1.94, 18.71], [6.64, 0.41, 19.54], [8.84, 4.14, 19.69], [5.27, 1.79, 20.91], [7.46, 2.76, 21.06], [5.11, 4.29, 21.89], [7.62, 0.56, 22.04], [6.49, 2.92, 23.26], [8.99, 1.94, 23.41], [6.64, 0.41, 24.25], [8.84, 4.13, 24.38], [5.26, 1.78, 25.6], [7.46, 2.77, 25.76], [5.15, 4.31, 26.61], [7.63, 0.55, 26.7], [6.53, 2.81, 27.96], [8.97, 1.91, 28.24], [6.49, 0.44, 28.81], [8.94, 4.32, 28.85], [5.19, 6.71, 7.06], [7.59, 7.5, 7.09], [5.12, 9.04, 7.79], [7.55, 5.18, 7.94], [6.54, 7.62, 9.27], [8.98, 6.64, 9.28], [6.65, 5.13, 10.15], [8.85, 8.85, 10.29], [5.25, 6.49, 11.51], [7.47, 7.47, 11.67], [5.11, 8.99, 12.48], [7.62, 5.27, 12.64], [6.49, 7.62, 13.86], [8.99, 6.64, 14.01], [6.64, 5.11, 14.84], [8.84, 8.84, 14.99], [5.27, 6.49, 16.21], [7.46, 7.46, 16.36], [5.11, 8.99, 17.19], [7.62, 5.27, 17.34], [6.49, 7.62, 18.56], [8.99, 6.64, 18.71], [6.64, 5.11, 19.54], [8.84, 8.84, 19.69], [5.27, 6.49, 20.91], [7.46, 7.46, 21.06], [5.11, 8.99, 21.89], [7.62, 5.27, 22.04], [6.49, 7.62, 23.26], [8.99, 6.64, 23.41], [6.63, 5.11, 24.25], [8.84, 8.84, 24.38], [5.26, 6.51, 25.6], [7.45, 7.49, 25.77], [5.13, 9.0, 26.63], [7.58, 5.28, 26.64], [6.54, 7.54, 27.97], [8.9, 6.7, 28.23], [6.57, 5.12, 28.83], [8.8, 9.06, 29.28], [2.08, 0.57, 50.57], [3.03, 7.16, 50.16], [3.02, 7.16, 48.19], [1.14, 3.4, 46.22], [2.08, 0.58, 45.87], [3.02, 7.16, 43.5], [2.08, 0.58, 43.14], [2.08, 0.58, 41.16], [2.08, 0.58, 39.17], [3.02, 7.16, 38.82], [2.08, 0.58, 36.45], [3.02, 7.2, 36.21], [2.99, 7.17, 34.24], [1.1, 3.32, 32.28], [2.34, 0.7, 31.91], [3.97, 4.34, 50.57], [4.91, 1.52, 50.16], [4.9, 1.52, 48.19], [3.02, 7.16, 46.22], [3.96, 4.34, 45.87], [4.9, 1.52, 43.5], [3.96, 4.34, 43.14], [3.96, 4.34, 41.16], [3.96, 4.34, 39.17], [4.9, 1.52, 38.82], [3.96, 4.34, 36.45], [4.9, 1.49, 36.19], [5.01, 1.46, 34.23], [2.95, 7.13, 32.29], [3.91, 4.3, 31.91], [7.73, 2.46, 50.57], [8.67, 9.04, 50.16], [8.66, 9.04, 48.19], [6.78, 5.28, 46.22], [7.72, 2.46, 45.87], [8.67, 9.04, 43.5], [7.72, 2.46, 43.14], [7.72, 2.46, 41.16], [7.72, 2.46, 39.17], [8.67, 9.04, 38.82], [7.73, 2.46, 36.45], [8.62, 9.06, 35.24], [8.66, 9.06, 33.29], [6.79, 5.34, 32.27], [7.59, 2.67, 31.63], [0.2, 6.22, 50.57], [1.15, 3.4, 50.16], [1.14, 3.4, 48.19], [8.66, 9.04, 46.22], [0.2, 6.22, 45.87], [1.14, 3.4, 43.5], [0.2, 6.22, 43.14], [0.2, 6.22, 41.16], [0.2, 6.22, 39.17], [1.14, 3.4, 38.82], [0.2, 6.22, 36.45], [1.1, 3.41, 36.2], [1.09, 3.37, 34.23], [8.86, 9.07, 31.25], [0.3, 6.09, 31.76], [5.85, 8.1, 50.57], [6.79, 5.28, 50.16], [6.78, 5.28, 48.19], [4.9, 1.52, 46.22], [5.84, 8.1, 45.87], [6.79, 5.28, 43.5], [5.84, 8.1, 43.14], [5.84, 8.1, 41.16], [5.84, 8.1, 39.17], [6.78, 5.28, 38.82], [5.85, 8.1, 36.45], [6.82, 5.27, 36.19], [6.81, 5.3, 34.22], [5.09, 1.43, 32.28], [5.65, 7.84, 31.68]], "largest_force_eV_per_A": 0.056}, "notes_on_the_results": {"warnings": ["Alone, the slab of RuSi has states deep in its gap, as a face that isn't fully reconstructed does. Its bare levels, the dipole and the work may therefore be far from a real surface's, and so may the line-up where the crystals hardly bond.", "The joined cell has next to no gap in r²SCAN, so the offsets depend on how the states there are filled."]}, "run_times": ["structure search with the learned potential PET-MAD and D3 (235 atoms): 583 s on 16 vCPUs (AMD EPYC).", "r²SCAN+rVV10 potentials and edges of a bulk crystal in our DFT code, 2 runs (5 to 8 atoms): 5 to 6 s each on 16 vCPUs (AMD EPYC).", "HSE06 band edges of a bulk crystal in our DFT code, 2 runs (5 to 8 atoms): 8 to 9 s each on 16 vCPUs (AMD EPYC).", "r²SCAN+rVV10 relaxation of a slab in our DFT code, 3 runs (75 to 235 atoms): 83 to 867 s each on 16 vCPUs (Intel Xeon).", "r²SCAN+rVV10 single point of a slab in our DFT code, 3 runs (75 to 235 atoms): 43 to 355 s each on 16 vCPUs (Intel Xeon)."]}